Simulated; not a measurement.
{"formula": "Sc2PdSn", "space_group": "P2_1/m", "property": "plasma frequency and Fermi velocity", "method": {"name": "r²SCAN", "program": "The DFT code and BoltzTraP2 26.3.1", "known_error": "In our tests on 28 metals, its plasma frequencies missed the measured ones by 13% in the median and were mostly too high, most of all in the magnets Fe and FeSn, at 1.7 and 2.6 times the measured."}, "notes": ["BoltzTraP2 interpolated the bands from 2478 irreducible k-points. The sums over the Fermi surface are at 300 K, without spin–orbit coupling. The plasma frequency is Drude's, unscreened. All electrons are taken to have one mean free path λ, which isn't calculated. Correlations that make electrons heavier are left out."], "values": {"plasma_frequency_eV": 1.68, "rms_fermi_velocity_1e5_m_per_s": 2.81, "resistivity_times_mean_free_path_1e-16_ohm_m2": 53.5, "lowest_plasma_frequency_eV": 1.53, "highest_plasma_frequency_eV": 1.9, "resistivity_times_mean_free_path_along_best_axis_1e-16_ohm_m2": 45.8, "resistivity_times_mean_free_path_along_worst_axis_1e-16_ohm_m2": 62.0}, "structure": {"cell": {"a": 5.715, "b": 4.438, "c": 7.113, "beta": 111.69}, "sites": [["Sc", "2e", 0.172, 0.25, 0.4365], ["Sc", "2e", 0.2506, 0.25, 0.9202], ["Pd", "2e", 0.6442, 0.25, 0.3132], ["Sn", "2e", 0.6933, 0.25, 0.7755]], "relaxed_in": "r²SCAN", "starting_structure": "a guess, made by putting other elements into a known structure and scaling its cell"}, "ground_state": {"method": "r²SCAN", "program": "dft", "energy_above_hull_meV_per_atom": 28, "magnetic_order": "none"}, "notes_on_the_results": {"notes": ["The plasma frequency is 1.90 eV at 6° from c, 1.58 at 6° from the normal to the bc plane and 1.53 along b, with a root mean square of 1.68. On their own k-mesh, these sums have 0.29 states per eV and atom at the Fermi level.", "The resistivity times λ is 45.8 × 10⁻¹⁶ Ω m² at 14° from c, 55.2 at 14° from the normal to the bc plane and 62.0 along b, with a harmonic mean of 53.5."]}, "run_times": {"this_property": ["r²SCAN single point with band energies, 8 runs (8 atoms, 270 k-points): from 10 s (bands at 126 k-points) to 25 s (bands at 1,239 k-points) on 16 vCPUs (AMD EPYC), summing to 2.1 min.", "BoltzTraP2, band interpolation and Boltzmann transport, 4 runs (8 atoms, 6 bands): from 3 s (126 irreducible k-points) to 38 s (2,478 irreducible k-points) on 4 vCPUs (AMD EPYC), summing to 49 s.", "Together these used 37 vCPU-minutes."]}}